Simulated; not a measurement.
{"material": "Cmce CoGe₂(110) on Fm-3m PbS(110)", "family": "metals on semiconductors and insulators", "design": {"substrate": "PbS", "film": "CoGe2", "fit": 1}, "method": "One abrupt interface between two stoichiometric slabs in vacuum, at 0 K, with the film strained to the substrate. Indices are on the axes of each space group's standard setting. Each crystal was relaxed beforehand in r²SCAN+rVV10 in VASP. The learned potential PET-MAD ranked its faces and endings, and with D3 chose the arrangement, and but for magnetic metals and some other magnets set the film's thinning and inner displacements and each slab's far face, which DFT holds as they are. r²SCAN+rVV10 in our DFT code (PAW, 480 eV, dipole correction) relaxed up to 6 Å on each side of the interface, and the same atoms of each slab alone, for up to three pairs of endings. The values are those of the pair with the highest work of separation less the cost of its two cuts, which is the potential's less what the bare slabs gain in DFT. That pair's bare film is then compared, by its shape, with a table, made once beforehand, of the substrates that this library's calculations relaxed for the same cut of its face. Here the most like of them lies clearly above the lowest in a cell that tiles this one, of those with no more paired anions. So the film is also started from that lowest slab, strained to fit, and relaxed and run in the same way as the search's. It ends 0.18 J/m² lower, so the work of separation, the film's bare levels and the dipole are that film's. Band edges are those of the unstrained bulk crystals in HSE06, plus any spin–orbit shift, lined up by the atoms' potentials in each slab's middle, and followed to the interface along any field there. The spin–orbit shifts of PbS are HSE06's own, on that build. They're how far the whole zone's edges move, against the mean potential, when the coupling is turned on.", "check_against_measurements": {"summary": "The barriers were compared with published measurements on 249 pairs, whatever face was measured and with a pair's two barriers related by its measured gap, and were 0.45 eV off for electrons and 0.53 for holes (root mean square), with the largest misses on wide gaps. Their differences between two substrates under one metal beat predicting none, though for electrons only narrowly without the gaps of over 5 eV, but those between two metals on one substrate didn't: they were 0.44 eV off against 0.38, though 70% of those measured at 0.2 eV or more had the right sign. The works were compared with those of 62 pairs, mostly from liquid drops on ceramics or glass and then raised by 28% (the median by which the solid metals' calculated surface energies exceed their liquids' measured surface tensions), and were 0.76 J/m² too high on average, most of all on nitrides, SiC and diamond, and their differences were worse than predicting none (1.04 against 0.54 J/m²). The dipole is unchecked. Where two metals' barriers were calculated to differ by 0.65 eV or more, the measured difference was typically a third of that, so a ranking of metals is the calculation's, and may not hold in real contacts. The 25 electron barriers that were calculated at 0.6 eV or less, with 1.5 eV or more for holes, were 0.5 eV too low on average. About a fifth of the library was added after this comparison: most of its magnets, ordered alloys and semimetals, every crystal of over 24 atoms, and those with Pr, Nd or a noble gas. Eleven electron barriers with those metals, seven of them Cr's, were then 0.77 eV off, or 0.43 without Cr on BN, which was 2.2 eV too low. Three more were stopped unfinished.", "properties": {"electron barrier": {"bar": "missed, with an error in a change of substrate of 0.63 eV, against a bar of 0.40 and 1.31 for predicting no change", "least_change_taken_as_resolved": "0.65 eV"}, "hole barrier": {"bar": "missed, with an error in a change of substrate of 0.80 eV, against a bar of 0.40 and 1.71 for predicting no change", "least_change_taken_as_resolved": "0.8 eV"}}, "failed": {"a barrier's change between two metals on one substrate": "an error of 0.44 eV, against a bar of 0.40 and 0.38 for predicting no change", "work of separation": "an error in a change of 1.04 J/m², against a bar of 0.45 and 0.54 for predicting no change"}}, "known_limit": "Against measurements of liquid metals on crystals with a gap, this method's works of separation did worse than predicting no change. They are those of ideal, clean faces, and can be many times the measured ones, above all on diamond, SiC and nitrides. Our DFT code often warns that a k-mesh, which is shifted off Γ, lacks the crystal's symmetry. For 107 bulk crystals with that warning, the HSE06 gaps were within 0.1 eV of VASP's. Its effect on the slabs is untested.", "warnings": ["Nothing tests how far the two crystals would react in time, or whether this interface could be grown. Other faces, endings or oxygen contents can give very different values."], "caution": "Some of these results are doubtful; see the notes after them.", "substrate": {"formula": "PbS", "space_group": "Fm-3m", "lattice_lengths_A": [5.944, 5.944, 5.944], "face": "(110)", "cells_in_the_ending": 1, "outer_planes_before_relaxing": "PbS, PbS at 2.1 Å", "on_the_relaxed_bare_face": "each element's outermost atom lies at a depth of 0.0 Å for Pb and 0.1 Å for S", "hse06_gap_eV": 0.3, "r2scan_rvv10_gap_without_spin_orbit_coupling_eV": 0.59, "spin_orbit_coupling_included": true, "bare_ionisation_energy_eV": 4.57, "bare_electron_affinity_eV": 4.27}, "film": {"formula": "CoGe2", "space_group": "Cmce", "lattice_lengths_A": [10.748, 5.582, 5.584], "face": "(110)", "cells_in_the_ending": 1, "outer_planes_before_relaxing": "Co, Ge₂ at 0.6 Å, CoGe at 1.3 Å, CoGe at 2.4 Å", "on_the_relaxed_bare_face": "each element's outermost atom lies at a depth of 0.0 Å for Co and 0.1 Å for Ge", "note": "The lattice lengths are the unstrained crystal's, and the bare levels the strained film's.", "bare_work_function_eV": 4.63}, "fit": "3 cells of CoGe₂(110) on 4 of PbS(110), with [1-10] along [001], in 99.9 Å² and 178 atoms; the film is strained by +0.4% and −1.8% in the plane and +0.8% along its normal", "values": {"electron_barrier_eV": -0.09, "hole_barrier_eV": 0.39, "work_of_separation_J_per_m2": null, "shortest_distance_across_A": 2.16, "interface_dipole_eV": 0.45}, "standard_errors": {"electron_barrier_eV": 0.09, "hole_barrier_eV": 0.09, "interface_dipole_eV": 0.09}, "definitions": {"electron_barrier_eV": "The substrate's conduction edge less the Fermi level.", "hole_barrier_eV": "The Fermi level less the substrate's valence edge.", "work_of_separation_J_per_m2": "The energy to part the interface into two relaxed slabs, with the film still strained.", "shortest_distance_across_A": "The shortest distance between an atom of the substrate and one of the film.", "interface_dipole_eV": "How far joining raises the film's levels against the substrate's, from where a common vacuum level puts them.", "standard_errors": "Rough allowances for tied endings, a field in a slab, charge in r²SCAN's bands or a semimetal's gap on the k-mesh. They aren't statistical, and leave out the method's own error."}, "search": ["PbS ends, before relaxing and in one cell of its face, in PbS, PbS at 2.1 Å", "CoGe₂ ends, before relaxing and in one cell of its face, in Co, Ge₂ at 0.6 Å, CoGe at 1.3 Å, CoGe at 2.4 Å"], "other_endings": ["with CoGe₂ ending in CoGe, Ge₂ at 0.8 Å, CoGe at 1.5 Å, CoGe at 2.6 Å, the search's own cells rank 0.16 J/m² behind in the same DFT, and that pair was taken no further", "with CoGe₂ ending in Ge, CoGe at 1.0 Å, Ge₂ at 1.7 Å, CoGe at 2.4 Å, the search's own cells rank 0.52 J/m² behind in the same DFT, and that pair was taken no further"], "bonding": "shortest distance across 2.16 Å (Co–S, the film's atom first); contacts within 1.17 times their covalent radii and 0.7 Å of both atoms' shortest: Co–S 3.0 per nm² at 2.16–2.23 Å, Ge–S 2.0 per nm² at 2.41–2.46 Å, Co–Pb 7.0 per nm² at 2.71–3.17 Å, Ge–Pb 2.0 per nm² at 2.88–3.11 Å", "structure": {"cell_A": [[0.0, 5.944, 0.0], [-16.813, 0.0, 0.0], [0.0, 0.0, 48.0]], "symbols": "Pb S Pb S Pb S Pb S Pb S Pb S Pb S Pb S Pb S Pb S Pb S Pb S Pb S Pb S Pb S Pb S Pb S Pb S Pb S Pb S Pb S Pb S Pb S Pb S Pb S Pb S Pb S Pb S Pb S Pb S Pb S Pb S Pb S Pb S Pb S Pb S Pb S Pb S Pb S Pb S Pb S Pb S Pb S Pb S Ge Ge Co Ge Ge Co Ge Ge Co Ge Ge Co Ge Ge Co Ge Ge Co Ge Ge Co Ge Ge Co Ge Ge Co Ge Ge Co Ge Ge Co Ge Ge Co Ge Ge Co Ge Ge Co Ge Ge Co Ge Ge Co Ge Ge Co Ge Ge Co Ge Ge Co Ge Ge Co Ge Ge Co Ge Ge Co Ge Ge Co Ge Ge Co Ge Ge Co Ge Ge Co Ge Ge Co Ge Ge Co Ge Ge Co Ge Ge Co", "substrate_atoms": 88, "positions_from_the_learned_potential_A": [[-12.61, 0.22, 6.68], [-12.61, 2.88, 6.75], [-10.51, 3.02, 8.6], [-10.51, 0.03, 8.53], [-12.61, 0.08, 10.9], [-12.61, 2.87, 10.93], [-10.51, 2.97, 12.92], [-10.51, 0.0, 12.92], [-12.61, 0.0, 15.02], [-12.61, 2.97, 15.02], [-10.51, 2.97, 17.13], [-10.51, 0.0, 17.13], [-12.61, 0.0, 19.23], [-12.61, 2.97, 19.23], [-10.51, 2.97, 21.33], [-10.51, 0.0, 21.33], [-12.67, 0.02, 23.49], [-12.79, 2.99, 23.52], [-10.55, 3.05, 25.54], [-10.45, 5.94, 25.51], [-12.73, 0.03, 27.63], [-12.9, 3.12, 27.54], [-8.41, 0.22, 6.68], [-8.41, 2.88, 6.75], [-6.31, 3.02, 8.6], [-6.3, 0.03, 8.53], [-8.41, 0.08, 10.9], [-8.4, 2.87, 10.93], [-6.3, 2.97, 12.92], [-6.3, 0.0, 12.92], [-8.41, 0.0, 15.02], [-8.41, 2.97, 15.02], [-6.3, 2.97, 17.13], [-6.3, 0.0, 17.13], [-8.41, 0.0, 19.23], [-8.41, 2.97, 19.23], [-6.3, 2.97, 21.33], [-6.3, 0.0, 21.33], [-8.38, 0.02, 23.5], [-8.44, 2.99, 23.47], [-6.26, 3.04, 25.58], [-6.28, 0.0, 25.67], [-8.45, 0.05, 27.62], [-8.44, 3.03, 27.36], [-4.2, 0.22, 6.68], [-4.21, 2.88, 6.75], [-2.1, 3.02, 8.6], [-2.1, 0.03, 8.53], [-4.2, 0.08, 10.9], [-4.2, 2.87, 10.93], [-2.1, 2.97, 12.92], [-2.1, 0.0, 12.92], [-4.2, 0.0, 15.02], [-4.2, 2.97, 15.02], [-2.1, 2.97, 17.13], [-2.1, 0.0, 17.13], [-4.2, 0.0, 19.23], [-4.2, 2.97, 19.23], [-2.1, 2.97, 21.33], [-2.1, 0.0, 21.33], [-4.15, 5.93, 23.54], [-4.07, 2.94, 23.51], [-2.01, 2.94, 25.55], [-2.09, 5.89, 25.48], [-3.87, 0.01, 27.68], [-4.04, 3.01, 27.5], [-16.81, 0.22, 6.68], [-0.0, 2.88, 6.75], [-14.71, 3.02, 8.6], [-14.71, 0.03, 8.53], [-0.0, 0.08, 10.9], [-16.81, 2.87, 10.93], [-14.71, 2.97, 12.92], [-14.71, 0.0, 12.92], [0.0, 0.0, 15.02], [0.0, 2.97, 15.02], [-14.71, 2.97, 17.13], [-14.71, 0.0, 17.13], [0.0, 0.0, 19.23], [0.0, 2.97, 19.23], [-14.71, 2.97, 21.33], [-14.71, 0.0, 21.33], [-0.02, 5.93, 23.45], [-0.01, 2.95, 23.29], [-14.82, 2.93, 25.53], [-14.68, 0.06, 25.52], [-16.11, 5.16, 28.42], [-0.25, 1.87, 28.0], [-10.12, 5.34, 41.32], [-12.59, 5.66, 40.73], [-8.71, 1.18, 40.32], [-10.1, 3.04, 39.99], [-12.87, 3.02, 39.91], [-8.67, 4.87, 39.21], [-10.59, 0.45, 39.04], [-13.39, 0.93, 38.16], [-11.47, 2.4, 37.96], [-10.05, 4.23, 37.39], [-12.88, 4.26, 37.38], [-11.46, 0.18, 36.78], [-9.55, 1.69, 36.58], [-12.34, 2.17, 35.68], [-8.65, 3.67, 35.47], [-10.08, 5.53, 34.89], [-12.86, 5.55, 34.88], [-8.67, 1.45, 34.3], [-10.57, 2.97, 34.13], [-13.43, 3.45, 33.2], [-11.44, 4.97, 32.99], [-10.0, 0.83, 32.39], [-12.89, 0.88, 32.46], [-11.44, 2.72, 31.94], [-9.6, 4.19, 31.48], [-12.43, 4.65, 30.88], [-8.56, 0.18, 30.51], [-10.1, 1.91, 29.95], [-12.68, 1.97, 30.05], [-8.56, 3.7, 29.41], [-15.73, 5.34, 41.32], [-1.38, 5.66, 40.73], [-14.32, 1.18, 40.32], [-15.71, 3.04, 39.99], [-1.66, 3.02, 39.91], [-14.27, 4.87, 39.21], [-16.19, 0.45, 39.04], [-2.18, 0.93, 38.16], [-0.26, 2.4, 37.96], [-15.66, 4.23, 37.39], [-1.67, 4.26, 37.38], [-0.25, 0.18, 36.78], [-15.15, 1.69, 36.58], [-1.13, 2.17, 35.68], [-14.26, 3.67, 35.47], [-15.68, 5.53, 34.89], [-1.65, 5.55, 34.88], [-14.3, 1.46, 34.29], [-16.2, 2.96, 34.06], [-2.17, 3.45, 33.13], [-0.26, 4.94, 32.94], [-15.66, 0.85, 32.34], [-1.65, 0.85, 32.36], [-0.23, 2.75, 31.69], [-15.18, 4.26, 31.49], [-1.25, 4.66, 30.42], [-14.18, 0.23, 30.44], [-15.5, 2.1, 29.88], [-1.72, 2.08, 29.89], [-13.92, 3.85, 29.36], [-4.52, 5.34, 41.32], [-6.99, 5.66, 40.73], [-3.11, 1.18, 40.32], [-4.5, 3.04, 39.99], [-7.27, 3.02, 39.91], [-3.06, 4.87, 39.21], [-4.99, 0.45, 39.04], [-7.78, 0.93, 38.16], [-5.87, 2.4, 37.96], [-4.45, 4.23, 37.39], [-7.27, 4.26, 37.38], [-5.86, 0.18, 36.78], [-3.94, 1.69, 36.58], [-6.74, 2.17, 35.68], [-3.05, 3.67, 35.47], [-4.47, 5.53, 34.89], [-7.25, 5.55, 34.88], [-3.04, 1.46, 34.29], [-4.96, 2.98, 34.14], [-7.84, 3.45, 33.2], [-5.87, 4.97, 32.99], [-4.42, 0.83, 32.45], [-7.27, 0.88, 32.44], [-5.85, 2.74, 31.95], [-3.99, 4.24, 31.56], [-6.89, 4.53, 30.8], [-3.05, 0.23, 30.51], [-4.6, 1.91, 30.05], [-7.11, 1.93, 29.99], [-3.3, 3.8, 29.39]], "relaxed_positions_A": [[-12.61, 0.22, 6.68], [-12.61, 2.88, 6.75], [-10.51, 3.02, 8.6], [-10.51, 0.03, 8.53], [-12.61, 0.08, 10.9], [-12.61, 2.87, 10.93], [-10.51, 2.97, 12.92], [-10.51, 0.0, 12.92], [-12.61, 0.0, 15.02], [-12.61, 2.97, 15.02], [-10.51, 2.97, 17.13], [-10.51, 0.0, 17.13], [-12.61, 0.0, 19.23], [-12.61, 2.97, 19.23], [-10.51, 2.97, 21.33], [-10.51, 0.0, 21.33], [-12.68, 0.01, 23.48], [-12.79, 2.99, 23.51], [-10.58, 3.03, 25.53], [-10.43, 5.93, 25.52], [-12.72, 0.01, 27.61], [-12.89, 3.05, 27.52], [-8.41, 0.22, 6.68], [-8.41, 2.88, 6.75], [-6.31, 3.02, 8.6], [-6.3, 0.03, 8.53], [-8.41, 0.08, 10.9], [-8.4, 2.87, 10.93], [-6.3, 2.97, 12.92], [-6.3, 0.0, 12.92], [-8.41, 0.0, 15.02], [-8.41, 2.97, 15.02], [-6.3, 2.97, 17.13], [-6.3, 0.0, 17.13], [-8.41, 0.0, 19.23], [-8.41, 2.97, 19.23], [-6.3, 2.97, 21.33], [-6.3, 0.0, 21.33], [-8.43, 0.01, 23.44], [-8.45, 2.99, 23.46], [-6.26, 3.03, 25.59], [-6.23, -0.01, 25.86], [-8.46, 0.05, 27.63], [-8.45, 2.94, 27.36], [-4.2, 0.22, 6.68], [-4.21, 2.88, 6.75], [-2.1, 3.02, 8.6], [-2.1, 0.03, 8.53], [-4.2, 0.08, 10.9], [-4.2, 2.87, 10.93], [-2.1, 2.97, 12.92], [-2.1, 0.0, 12.92], [-4.2, 0.0, 15.02], [-4.2, 2.97, 15.02], [-2.1, 2.97, 17.13], [-2.1, 0.0, 17.13], [-4.2, 0.0, 19.23], [-4.2, 2.97, 19.23], [-2.1, 2.97, 21.33], [-2.1, 0.0, 21.33], [-4.13, 5.93, 23.49], [-4.09, 2.94, 23.49], [-2.0, 2.92, 25.5], [-2.08, 5.91, 25.46], [-3.86, 0.05, 27.67], [-4.05, 2.99, 27.49], [-16.81, 0.22, 6.68], [-0.0, 2.88, 6.75], [-14.71, 3.02, 8.6], [-14.71, 0.03, 8.53], [-0.0, 0.08, 10.9], [-16.81, 2.87, 10.93], [-14.71, 2.97, 12.92], [-14.71, 0.0, 12.92], [0.0, 0.0, 15.02], [0.0, 2.97, 15.02], [-14.71, 2.97, 17.13], [-14.71, 0.0, 17.13], [0.0, 0.0, 19.23], [0.0, 2.97, 19.23], [-14.71, 2.97, 21.33], [-14.71, 0.0, 21.33], [0.0, 5.92, 23.44], [-0.02, 2.96, 23.3], [-14.84, 2.92, 25.55], [-14.66, 0.08, 25.5], [-16.09, 5.2, 28.43], [-0.25, 1.85, 27.95], [-10.14, 5.36, 41.31], [-12.61, 5.68, 40.73], [-8.73, 1.2, 40.32], [-10.12, 3.06, 39.98], [-12.89, 3.04, 39.9], [-8.69, 4.89, 39.2], [-10.61, 0.46, 39.03], [-13.41, 0.94, 38.15], [-11.49, 2.42, 37.95], [-10.07, 4.25, 37.38], [-12.9, 4.28, 37.37], [-11.48, 0.2, 36.77], [-9.57, 1.71, 36.57], [-12.36, 2.19, 35.67], [-8.67, 3.69, 35.46], [-10.1, 5.55, 34.89], [-12.88, 5.57, 34.87], [-8.69, 1.48, 34.28], [-10.6, 2.98, 34.12], [-13.43, 3.46, 33.17], [-11.46, 4.95, 32.96], [-10.03, 0.84, 32.37], [-12.9, 0.86, 32.45], [-11.45, 2.72, 31.9], [-9.59, 4.21, 31.49], [-12.38, 4.68, 30.81], [-8.56, 0.18, 30.45], [-10.1, 1.94, 29.93], [-12.69, 1.97, 30.04], [-8.58, 3.73, 29.38], [-15.75, 5.36, 41.31], [-1.4, 5.68, 40.73], [-14.34, 1.2, 40.32], [-15.73, 3.06, 39.98], [-1.68, 3.04, 39.9], [-14.29, 4.89, 39.2], [-16.21, 0.46, 39.03], [-2.2, 0.94, 38.15], [-0.28, 2.42, 37.95], [-15.68, 4.25, 37.38], [-1.69, 4.28, 37.37], [-0.27, 0.2, 36.77], [-15.17, 1.71, 36.57], [-1.15, 2.19, 35.67], [-14.28, 3.69, 35.46], [-15.7, 5.55, 34.89], [-1.67, 5.57, 34.87], [-14.32, 1.49, 34.29], [-16.22, 2.97, 34.04], [-2.2, 3.45, 33.11], [-0.27, 4.92, 32.88], [-15.66, 0.85, 32.32], [-1.66, 0.85, 32.36], [-0.26, 2.74, 31.65], [-15.17, 4.26, 31.48], [-1.25, 4.66, 30.46], [-14.19, 0.22, 30.42], [-15.51, 2.11, 29.84], [-1.71, 2.06, 29.86], [-13.92, 3.84, 29.34], [-4.54, 5.36, 41.31], [-7.01, 5.68, 40.73], [-3.13, 1.2, 40.32], [-4.52, 3.06, 39.98], [-7.29, 3.04, 39.9], [-3.08, 4.89, 39.2], [-5.01, 0.46, 39.03], [-7.8, 0.94, 38.15], [-5.89, 2.42, 37.95], [-4.47, 4.25, 37.38], [-7.29, 4.28, 37.37], [-5.88, 0.2, 36.77], [-3.96, 1.71, 36.57], [-6.76, 2.19, 35.67], [-3.07, 3.69, 35.46], [-4.49, 5.55, 34.89], [-7.27, 5.57, 34.87], [-3.06, 1.49, 34.28], [-4.99, 2.98, 34.12], [-7.85, 3.46, 33.17], [-5.89, 4.94, 32.97], [-4.45, 0.84, 32.43], [-7.27, 0.86, 32.42], [-5.87, 2.74, 31.9], [-4.0, 4.24, 31.54], [-6.83, 4.59, 30.73], [-3.07, 0.22, 30.48], [-4.61, 1.94, 30.02], [-7.13, 1.96, 29.96], [-3.27, 3.78, 29.35]], "largest_force_eV_per_A": 0.044}, "notes_on_the_results": {"warnings": ["Spin–orbit coupling may close or invert PbS's gap, so its edges may be out by a few tenths of an eV.", "A negative barrier's size isn't reliable, since the edges were corrected after the charge had settled, and the k-mesh misses the band's extremum. It means that there is little or no barrier, and that the other is about the gap.", "The joined cell has rearranged, moving an atom of Pb in PbS by 1.3 Å, and another search could end elsewhere.", "Alone, the slab of CoGe₂ has rearranged, moving an atom of Co by 2.6 Å. Its bare levels are that slab's, and the work is measured against it.", "The joined cell is the search's own, and wasn't started again from the lower bare film, so it may not be the lowest. A lower one would have a higher work, and could have another line-up and dipole.", "The comparison with measurements had each search's own bare slabs and joined cell, so it doesn't test a work that is found this way.", "The comparison with measurements had no search of the whole zone, and took every spin–orbit shift from r²SCAN, so it doesn't test how the edges of PbS are found here."], "why_null": "Values of work_of_separation_J_per_m2 that aren't known to be sound are left out."}, "run_times": ["structure search with the learned potential PET-MAD and D3 (178 atoms): 270 s on 16 vCPUs (Intel Xeon).", "r²SCAN+rVV10 potentials and edges of a bulk crystal in our DFT code (2 atoms): 5 s on 16 vCPUs (AMD EPYC).", "HSE06 band edges of a bulk crystal in our DFT code (2 atoms): 8 s on 16 vCPUs (AMD EPYC).", "r²SCAN+rVV10 relaxation of a slab in our DFT code, 7 runs (88 to 178 atoms): 164 to 1,687 s each on 16 vCPUs (Intel Xeon).", "r²SCAN+rVV10 single point of a slab in our DFT code, 3 runs (178 atoms): 226 to 452 s each on 60 vCPUs (AMD EPYC, Intel Xeon).", "r²SCAN+rVV10 single point of a slab in our DFT code, 4 runs (88 to 90 atoms): 128 to 197 s each on 16 vCPUs (Intel Xeon).", "r²SCAN+rVV10 relaxation of the film that starts from the table's slab in our DFT code (90 atoms): 207 s on 16 vCPUs (Intel Xeon).", "r²SCAN+rVV10 single point of the film that starts from the table's slab in our DFT code (90 atoms): 117 s on 16 vCPUs (Intel Xeon).", "HSE06 band edges of PbS, at listed points and over the zone, in our DFT code (2 atoms): 9 s on 16 vCPUs (AMD EPYC).", "HSE06 band edges of PbS over the zone, without and with spin–orbit coupling, each started from r²SCAN, in our DFT code (2 atoms): 54 s on 16 vCPUs (Intel Xeon)."]}